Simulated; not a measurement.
{"title": "Ordered monolayers of R–SiMe₂(NMe₂) (R = 11-aminoundecyl) on 4H-SiC(0001), with one OH on each top Si atom", "method": "Plane-wave PAW DFT in VASP 6.6.1, at 0 K with no vibrations. rev-vdW-DF2 relaxed the structures, and r²SCAN+rVV10, optB88-vdW and BEEF-vdW are single points on those. The three vdW-DFs use VASP's recommended PAW datasets at 500 eV, and r²SCAN+rVV10 harder ones at 600 eV. The single points have real-space projectors, a dipole correction and on a metal a finer mesh of k-points than the relaxations. Smearing is Gaussian, of 0.15 eV on a metal and otherwise 0.03, and energies are extrapolated to none. At each density, rigid molecules with extended chains were packed from random starts, the learned potential PET-MAD-S with D3 relaxed and varied the best of those, and DFT relaxed the lowest few. The free molecule is the lowest of up to four conformers, with its chain extended.", "known_errors": "This kind of calculation missed our marks against measured monolayers, each of which was compared at its measured density, or else at the one with the lowest energy per molecule. For 33 layers the change of work function was off by 0.5 to 0.6 eV (69 to 87%, by the functional), mostly too negative, which is about as poor as guessing one value. Only 8 of those were measured from a clean face, and there rev-vdW-DF2 was off by 0.4 eV (56%). The tilts of 22 were off by 23° (109%), mostly too large. The thicknesses of 13 were off by 18%, and the densities of 18 by 19%, both mostly too small. The energies are unchecked. A second, harder search of 55 random layers found a packing over 0.1 eV lower for 3 of them, by up to 0.3 eV (16%). It moved their changes of work function, which depend strongly on the packing, by about 0.14 eV (12%) on average, and by up to 1.6 eV. Finer k-points moved 16 layers' energies by at most 0.02 eV (0.3% on average). The layer is a perfect crystal with at most three molecules in its cell, on a flat face. So small a cell can space the heads unevenly, which overstates a layer's crowding. A real layer has disordered chains, domains and pinholes, and may rebuild the face, as thiolates do on Cu, Ag and Au by binding adatoms. The search started from the stated form of the head, with acidic protons free to move, so another form may be lower. No barrier to forming the layer, or to its falling apart, was calculated. The energies leave out the entropy that a gas loses on binding, and any solvent, so they don't by themselves say which density forms. ", "face": {"name": "4H-SiC(0001), with one OH on each top Si atom", "made": "The slab was cut from the bulk crystal, with 4 bilayers and an H-capped back. The lowest bilayer and its H are held. The best arrangements from annealing with the learned potential PET-MAD-S were at most 0.01 eV lower in DFT. It keeps the lattice constants of r²SCAN+rVV10, and was relaxed again in each layer's own cell.", "reference": "In some cells the clean face takes another form, which in rev-vdW-DF2 lowers its energy by 0.17 eV per nm², and changes its work function by +0.25 eV. The energies and changes of work function all count from that form, whose gain per area and vacuum level are from runs in one such cell.", "caveat": "The full, ordered layer is an idealised ending. It ends on a hexagonally stacked bilayer, which is one of this polytype's two sorts of terrace."}, "molecule": {"formula": "C₁₅H₃₆N₂Si", "smiles": "CN(C)[Si](C)(C)CCCCCCCCCCCN", "R": "11-aminoundecyl"}, "equation": "O–H* + R–SiMe₂(NMe₂) → O–SiMe₂R* + HNMe₂", "notation": "* marks what is on the face, and a negative energy is downhill from the clean face and the gas. A tilt is from the face's normal, and the thickness runs from the clean face's highest atom to each molecule's highest, both other than H, and is averaged over the cell's molecules. The change of work function is that of the vacuum level over the face, against that under the slab. It leaves out band bending.", "layers": [{"molecules_per_nm²": 3.05, "area_per_molecule_Å²": 32.8, "molecules_in_the_cell": 1, "k_points": "3×3", "energy_of_the_equation_per_molecule_eV": {"rev-vdW-DF2": -0.91, "r²SCAN+rVV10": -0.98, "optB88-vdW": -1.43, "BEEF-vdW": -0.6}, "energy_per_area_in_rev-vdW-DF2_eV_per_nm²": -2.8, "change_of_work_function_eV": {"rev-vdW-DF2": -0.85, "r²SCAN+rVV10": -0.83, "optB88-vdW": -0.84, "BEEF-vdW": -0.8}, "tilt_of_each_tail_degrees": [50], "thickness_Å": 11.9, "gauche_bonds_within_the_cell's_tails": 0, "each_molecule's_bonds_to_the_face_Å": ["Si–O 1.68"], "packings_relaxed_with_the_potential": 80, "DFT's_other_packings_above_it_eV_per_molecule": [0.02, 0.02]}, {"molecules_per_nm²": 2.44, "area_per_molecule_Å²": 40.9, "molecules_in_the_cell": 1, "k_points": "2×3", "energy_of_the_equation_per_molecule_eV": {"rev-vdW-DF2": -0.81, "r²SCAN+rVV10": -0.93, "optB88-vdW": -1.33, "BEEF-vdW": -0.44}, "energy_per_area_in_rev-vdW-DF2_eV_per_nm²": -2.0, "change_of_work_function_eV": {"rev-vdW-DF2": 0.33, "r²SCAN+rVV10": 0.35, "optB88-vdW": 0.34, "BEEF-vdW": 0.34}, "tilt_of_each_tail_degrees": [62], "thickness_Å": 9.7, "gauche_bonds_within_the_cell's_tails": 0, "each_molecule's_bonds_to_the_face_Å": ["Si–O 1.68"], "packings_relaxed_with_the_potential": 80, "DFT's_other_packings_above_it_eV_per_molecule": [0.03, 0.05]}, {"molecules_per_nm²": 2.04, "area_per_molecule_Å²": 49.1, "molecules_in_the_cell": 1, "k_points": "2×3", "energy_of_the_equation_per_molecule_eV": {"rev-vdW-DF2": -1.06, "r²SCAN+rVV10": -1.14, "optB88-vdW": -1.57, "BEEF-vdW": -0.86}, "energy_per_area_in_rev-vdW-DF2_eV_per_nm²": -2.2, "change_of_work_function_eV": {"rev-vdW-DF2": -0.47, "r²SCAN+rVV10": -0.45, "optB88-vdW": -0.46, "BEEF-vdW": -0.45}, "tilt_of_each_tail_degrees": [66], "thickness_Å": 8.5, "gauche_bonds_within_the_cell's_tails": 0, "each_molecule's_bonds_to_the_face_Å": ["Si–O 1.68"], "packings_relaxed_with_the_potential": 80, "DFT's_other_packings_above_it_eV_per_molecule": [0.07, 0.11]}], "between_the_densities": {"molecules_per_nm²_with_the_lowest_energy_per_molecule": {"rev-vdW-DF2": 2.04, "r²SCAN+rVV10": 2.04, "optB88-vdW": 2.04, "BEEF-vdW": 2.04}, "one_density_is_within_0.05_eV_of_the_lowest_in_every_method": true, "energy_of_each_added_molecule_eV": {"from 2.04 to 2.44 per nm²": {"rev-vdW-DF2": 0.5, "r²SCAN+rVV10": 0.1, "optB88-vdW": -0.1, "BEEF-vdW": 1.6}, "from 2.44 to 3.05 per nm²": {"rev-vdW-DF2": -1.3, "r²SCAN+rVV10": -1.2, "optB88-vdW": -1.8, "BEEF-vdW": -1.2}}, "note": "An added molecule's energy is a small difference between two layers, which magnifies their errors several times."}, "structure_of_one_layer": {"molecules_per_nm²": 3.05, "cell_Å": [[-5.326, 3.075, 0.0], [0.0, -6.15, 0.0], [0.0, 0.0, 48.0]], "atoms_Å": ["C -2.66 1.54 2.10 held", "H -2.66 1.54 1.00 held", "Si -1.78 -3.08 2.73 held", "C -1.78 -3.07 4.62", "Si -2.66 1.54 5.26", "C -2.66 1.54 7.15", "Si -0.89 -4.63 7.78", "C -0.88 -4.64 9.67", "Si -2.66 -4.60 10.28", "O -2.62 -4.54 11.94", "H -2.47 0.72 12.34", "C 0.00 -0.00 2.10 held", "H 0.00 0.00 1.00 held", "Si -4.44 -1.54 2.73 held", "C -4.44 -1.54 4.63", "Si 0.00 -0.00 5.26", "C -5.32 3.07 7.15", "Si -3.55 -3.07 7.80", "C -3.55 -3.06 9.71", "Si -5.32 -3.08 10.39", "O -5.31 -3.06 12.04", "C -2.66 -1.54 2.10 held", "H -2.66 -1.54 1.00 held", "Si -1.78 0.00 2.73 held", "C -1.77 0.00 4.63", "Si -2.66 -1.54 5.26", "C -2.66 -1.54 7.16", "Si -0.88 -1.53 7.80", "C -0.88 -1.54 9.72", "Si -2.66 -1.51 10.29", "O -2.63 -1.37 11.96", "H -3.54 -1.26 12.31", "C 0.00 -3.08 2.10 held", "H 0.00 -3.07 1.00 held", "Si -4.44 1.54 2.73 held", "C -4.44 1.54 4.62", "Si -0.00 -3.07 5.26", "C -5.33 -0.00 7.15", "Si -3.55 0.01 7.77", "C -3.55 0.01 9.66", "Si -5.32 -0.03 10.26", "O -5.23 -0.18 11.91", "H -0.76 -3.56 12.29", "Si 0.01 -0.13 13.72", "C 0.04 -1.89 14.33", "C -1.49 0.69 14.51", "C 1.47 0.72 14.56", "C 1.63 0.28 16.03", "C 2.69 1.08 16.80", "C 3.30 0.31 17.97", "C 4.60 0.93 18.50", "C 5.30 0.05 19.54", "C 6.66 0.60 19.98", "C 7.33 -0.25 21.06", "C 8.69 0.29 21.49", "C 9.40 -0.58 22.53", "C 10.77 -0.05 22.91", "N 11.46 -0.97 23.84", "H 0.13 -1.87 15.43", "H -0.88 -2.44 14.08", "H 0.90 -2.43 13.92", "H -1.62 1.75 14.25", "H -1.32 0.65 15.60", "H -2.43 0.16 14.33", "H 2.40 0.52 14.02", "H 1.31 1.82 14.53", "H 1.93 -0.78 16.04", "H 0.67 0.32 16.57", "H 3.50 1.35 16.10", "H 2.26 2.05 17.15", "H 2.57 0.19 18.79", "H 3.53 -0.72 17.62", "H 5.29 1.09 17.65", "H 4.39 1.93 18.93", "H 5.43 -0.97 19.13", "H 4.64 -0.07 20.43", "H 6.53 1.64 20.35", "H 7.32 0.67 19.10", "H 6.67 -0.30 21.95", "H 7.45 -1.28 20.69", "H 9.34 0.40 20.60", "H 8.57 1.32 21.90", "H 8.76 -0.66 23.43", "H 9.51 -1.61 22.13", "H 11.40 0.03 22.00", "H 10.67 0.98 23.31", "H 10.97 -0.99 24.74", "H 12.41 -0.64 24.02"]}, "run_times": ["rev-vdW-DF2 relaxation of a molecule in VASP, with the learned potential PET-MAD-S choosing the steps, 4 runs (54 atoms): 467 to 802 s each on 32 vCPUs (AMD EPYC).", "single points of a molecule in VASP, in rev-vdW-DF2, optB88-vdW, BEEF-vdW (54 atoms): 799 s on 32 vCPUs (AMD EPYC).", "single points of a molecule in VASP, in r²SCAN+rVV10 (54 atoms): 510 s on 32 vCPUs (AMD EPYC).", "rev-vdW-DF2 relaxation of a molecule in VASP, with the learned potential PET-MAD-S choosing the steps (10 atoms): 458 s on 8 vCPUs (AMD EPYC).", "single points of a molecule in VASP, in rev-vdW-DF2, optB88-vdW, BEEF-vdW (10 atoms): 708 s on 8 vCPUs (AMD EPYC).", "single points of a molecule in VASP, in r²SCAN+rVV10 (10 atoms): 599 s on 8 vCPUs (AMD EPYC).", "search over packings with the learned potential PET-MAD-S and D3, 3 runs (88 to 110 atoms): 581 to 1,031 s each on 16 vCPUs (AMD EPYC).", "rev-vdW-DF2 relaxation in VASP, with the learned potential PET-MAD-S choosing the steps, 13 runs (55 to 110 atoms): 254 to 591 s each on 32 vCPUs (AMD EPYC, Intel Xeon).", "rev-vdW-DF2 relaxation in VASP, with the learned potential PET-MAD-S choosing the steps, 2 runs (44 atoms): 324 to 711 s each on 16 vCPUs (AMD EPYC).", "single points in VASP, in rev-vdW-DF2, optB88-vdW, BEEF-vdW, 5 runs (55 to 110 atoms): 258 to 462 s each on 32 vCPUs (AMD EPYC).", "single points in VASP, in r²SCAN+rVV10, 6 runs (44 to 110 atoms): 292 to 551 s each on 32 vCPUs (AMD EPYC, Intel Xeon).", "single points in VASP, in rev-vdW-DF2, with spin, 3 runs (88 to 110 atoms): 358 to 480 s each on 32 vCPUs (AMD EPYC, Intel Xeon).", "single points in VASP, in rev-vdW-DF2, optB88-vdW, BEEF-vdW (44 atoms): 367 s on 16 vCPUs (Intel Xeon)."]}